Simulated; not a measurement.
{"property": "energy of slip along a plane", "host": "BN", "host_structure": "wurtzite", "slip": "slip by 1/3[-1 2 -1 0] on (1 0 -1 0), between its closer planes", "series": ["The slip by 1/3[-1 2 -1 0] on (1 0 -1 0), between its closer planes in wurtzite crystals", "Slip in wurtzite BN"], "definition": "It's the generalised stacking-fault energy: the excess over the perfect crystal, for each unit of area, as the crystal above a plane slips on that below. Its highest value is the unstable fault energy, and isn't a dislocation's Peierls barrier. On the straight path the atoms and the cell relax only along the normal. Its second half mirrors its first. On the free path they also relax sideways, at right angles to the vector. No atom relaxes along the vector, and the plane keeps its smallest cell, so a lower route may exist. Where the plane has unlike gaps between its layers of atoms, the curve is for one of them, which the structure shows.", "method": "r²SCAN, with plane waves and PAW, in a leaning periodic cell of 40 atoms with no vacuum, and one slip plane in its 22 Å. The learned potential PET-MAD mapped 99 shifts, up to 0.9 Å to either side of the straight path. Its lowest route gave the free path's starts. The plane waves faded out smoothly about a cutoff of 510 eV, with Gaussian smearing of 0.05 eV, and energies are taken to zero width. It was relaxed on 11×7×1 k-points, and its energy is on 18×11×1. The DFT code's search for lower electronic states ran on each final structure, and included magnetic ones. HSE06, PBEsol and LDA repeated the highest points as single points on r²SCAN's structures, at 480, 480 and 480 eV. The structures were scaled by 0.999 for PBEsol and 0.992 for LDA, which brings the pure host to that functional's own volume. HSE06 took the coarser mesh, and its energies add r²SCAN's change from that to the finer one. There is no spin–orbit coupling, and no vibration or temperature. Neighbours are listed out to 1.90 Å, or to 1.22 times the nearest one's distance if that is more.", "known_errors": "The energy of slip hasn't been checked against measurements. Cells half as long again moved six curves' tops by 0.3% on average. A search on a wider grid, with about four times the points, found no lower unbroken path for any of 20 curves drawn at random.", "geometry_r2SCAN": {"vector_in_the_printed_cells_ang": [-2.544, 0.0, 0.0], "its_length_ang": 2.544, "gap_between_the_atomic_planes_ang": 0.734}, "straight_path": {"highest_energy_mJ_per_m2": {"r2SCAN": 4549, "HSE06": 4788, "PBEsol": 4701, "LDA": 4930}, "agreement": "The methods agree on the sign. They span 381, or 8% of their mean size.", "its_share_of_the_vector": 0.46, "steepest_slope_r2SCAN_GPa": 90.95, "curve_r2SCAN": {"share_of_the_vector": [0.1, 0.2, 0.3, 0.4, 0.46, 0.5], "energy_mJ_per_m2": [1415, 3457, 4341, 4537, 4549, 4548], "restoring_stress_GPa": [90.92, 57.84, 16.64, 2.24, -0.05, 0.0], "expansion_along_the_normal_ang": [0.06, 0.18, 0.29, 0.35, 0.38, 0.38], "gap_on_the_mesh_eV": [5.42, 3.13, 1.16, 0.06, 0.0, 0.0], "shortest_distance_across_the_plane_ang": ["N–B 1.42", "N–B 1.38", "N–B 1.36", "B–N 1.35", "N–B 1.35", "N–B 1.35"]}, "at_the_highest_point_r2SCAN": {"on_the_coarser_mesh_mJ_per_m2": 4549, "nearest_inequivalent_atoms": [{"element": "N", "height_ang": -2.76, "neighbours_ang": "1 B at 1.546, 3 B at 1.576", "bader_charge_e": -2.25}, {"element": "B", "height_ang": -2.75, "neighbours_ang": "1 N at 1.551, 2 N at 1.570, 1 N at 1.576", "bader_charge_e": 2.26}, {"element": "B", "height_ang": -2.0, "neighbours_ang": "1 N at 1.475, 3 N at 1.576", "bader_charge_e": 2.28}, {"element": "N", "height_ang": -2.0, "neighbours_ang": "1 B at 1.489, 2 B at 1.570, 1 B at 1.576", "bader_charge_e": -2.3}, {"element": "N", "height_ang": -0.62, "neighbours_ang": "1 B at 1.354, 1 B at 1.475, 1 B at 1.576", "bader_charge_e": -2.24}, {"element": "B", "height_ang": -0.6, "neighbours_ang": "1 N at 1.354, 1 N at 1.489, 1 N at 1.576", "bader_charge_e": 2.24}], "cell_ang": [[2.544, 0.0, 0.0], [0.0, 4.208, 0.0], [-1.17, 0.0, 22.406]], "atoms_ang": ["B 0.000 2.099 0.473", "N 0.000 0.523 0.474", "B 0.000 4.203 1.942", "N 0.000 2.627 1.941", "B 1.272 2.099 2.675", "N 1.272 0.523 2.677", "B 1.272 4.203 4.146", "N 1.272 2.627 4.143", "B 0.000 2.099 4.878", "N 0.000 0.523 4.882", "B 0.000 4.203 6.350", "N 0.000 2.627 6.342", "B 1.272 2.099 7.082", "N 1.272 0.523 7.090", "B 1.272 4.203 8.549", "N 1.272 2.627 8.535", "B 0.000 2.099 9.301", "N 0.000 0.523 9.304", "B 0.000 4.203 10.696", "N 0.000 2.627 10.678", "B 0.102 2.099 11.922", "N 0.102 0.523 11.939", "B 0.102 4.203 13.316", "N 0.102 2.627 13.314", "B 1.374 2.099 14.069", "N 1.374 0.523 14.082", "B 1.374 4.203 15.535", "N 1.374 2.627 15.527", "B 0.102 2.099 16.268", "N 0.102 0.523 16.275", "B 0.102 4.203 17.739", "N 0.102 2.627 17.735", "B 1.374 2.099 18.471", "N 1.374 0.523 18.475", "B 1.374 4.203 19.942", "N 1.374 2.627 19.940", "B 0.102 2.099 20.675", "N 0.102 0.523 20.677", "B 0.102 4.203 22.145", "N 0.102 2.627 22.144"]}}, "free_path": {"highest_energy_mJ_per_m2": {"r2SCAN": 3204, "HSE06": 3386, "PBEsol": 3409, "LDA": 3600}, "agreement": "The methods agree on the sign. They span 396, or 12% of their mean size.", "its_share_of_the_vector": 0.3, "curve_r2SCAN": {"share_of_the_vector": [0.1, 0.2, 0.3, 0.4, 0.5, 0.6, 0.7, 0.8, 0.9], "energy_mJ_per_m2": [1315, 2820, 3204, 3136, 3072, 3136, 3204, 2820, 1315], "restoring_stress_GPa": [77.95, 34.08, 1.72, -4.19, 0.0, 4.19, -1.72, -34.08, -77.95], "expansion_along_the_normal_ang": [0.05, 0.16, 0.25, 0.31, 0.33, 0.31, 0.25, 0.16, 0.05], "move_to_the_side_ang": [0.0, 0.0, 0.0, 0.0, 0.0, 0.0, 0.0, 0.0, 0.0], "gap_on_the_mesh_eV": [5.16, 2.78, 1.03, 0.08, 0.0, 0.08, 1.03, 2.78, 5.16], "shortest_distance_across_the_plane_ang": ["N–B 1.44", "N–B 1.41", "N–B 1.41", "B–N 1.40", "B–N 1.40", "B–N 1.40", "N–B 1.41", "N–B 1.41", "N–B 1.44"]}, "at_the_highest_point_r2SCAN": {"on_the_coarser_mesh_mJ_per_m2": 3204, "nearest_inequivalent_atoms": [{"element": "B", "height_ang": -2.7, "neighbours_ang": "1 N at 1.556, 1 N at 1.565, 2 N at 1.579", "bader_charge_e": 2.26}, {"element": "B", "height_ang": -1.94, "neighbours_ang": "1 N at 1.505, 3 N at 1.574", "bader_charge_e": 2.28}, {"element": "N", "height_ang": -1.94, "neighbours_ang": "1 B at 1.516, 1 B at 1.574, 2 B at 1.579", "bader_charge_e": -2.28}, {"element": "B", "height_ang": -0.56, "neighbours_ang": "1 N at 1.408, 1 N at 1.416, 1 N at 1.516", "bader_charge_e": 2.28}, {"element": "N", "height_ang": -0.56, "neighbours_ang": "1 B at 1.408, 1 B at 1.416, 1 B at 1.505", "bader_charge_e": -2.29}, {"element": "B", "height_ang": 1.95, "neighbours_ang": "1 N at 1.505, 3 N at 1.574", "bader_charge_e": 2.28}], "cell_ang": [[2.544, 0.0, 0.0], [0.0, 4.208, 0.0], [-0.763, 0.0, 22.284]], "atoms_ang": ["B 0.000 2.100 0.490", "N 0.000 0.524 0.491", "B 0.000 4.204 1.959", "N 0.000 2.628 1.958", "B 1.272 2.100 2.693", "N 1.272 0.524 2.694", "B 1.272 4.204 4.163", "N 1.272 2.628 4.160", "B 0.000 2.101 4.895", "N 0.000 0.524 4.899", "B 0.000 4.202 6.367", "N 0.000 2.627 6.360", "B 1.272 2.103 7.099", "N 1.272 0.524 7.107", "B 1.272 4.193 8.567", "N 1.272 2.628 8.554", "B 0.000 2.106 9.321", "N 0.000 0.532 9.327", "B 0.000 4.114 10.707", "N 0.000 2.699 10.705", "B 0.509 2.010 11.822", "N 0.509 0.595 11.825", "B 0.509 4.210 13.209", "N 0.509 2.636 13.203", "B 1.781 2.089 13.963", "N 1.781 0.524 13.975", "B 1.781 4.206 15.431", "N 1.781 2.628 15.423", "B 0.509 2.098 16.163", "N 0.509 0.523 16.169", "B 0.509 4.205 17.635", "N 0.509 2.628 17.631", "B 1.781 2.100 18.367", "N 1.781 0.524 18.369", "B 1.781 4.204 19.837", "N 1.781 2.628 19.836", "B 0.509 2.100 20.571", "N 0.509 0.524 20.572", "B 0.509 4.204 22.040", "N 0.509 2.628 22.039"]}}, "perfect_crystal_r2SCAN": {"space_group": "P6_3mc (186)", "unstrained_cell_to_which_the_indices_refer": {"a_ang": 2.544, "b_ang": 2.544, "c_ang": 4.208, "alpha": 90.0, "beta": 90.0, "gamma": 120.0}, "bulk_modulus_at_fixed_shape_and_sites_GPa": 391, "unstrained_gap_eV": 5.74, "atoms": [{"element": "B", "neighbours_ang": "3 N at 1.561, 1 N at 1.576", "bader_charge_e": 2.26}, {"element": "N", "neighbours_ang": "3 B at 1.561, 1 B at 1.576", "bader_charge_e": -2.26}]}, "run_times": ["r²SCAN relaxation of the perfect crystal, in the DFT code (4 atoms): 9 s on 8 vCPUs (AMD EPYC).", "a search of paths of slip on the learned potential PET-MAD (24 atoms): 35 s on 16 vCPUs (Intel Xeon).", "r²SCAN single points of the perfect crystal, in the DFT code (40 atoms): 45 s on 8 vCPUs (Intel Xeon).", "r²SCAN relaxations and single points along a slip, in the DFT code, 16 runs (40 atoms): 64 to 479 s each on 16 vCPUs (AMD EPYC, AMD EPYC 9755, Intel Xeon).", "HSE06 single points on r²SCAN's structures, in the DFT code (40 atoms): 250 s on 16 vCPUs (AMD EPYC).", "PBEsol search for the perfect crystal's volume, in the DFT code (4 atoms): 8 s on 8 vCPUs (Intel Xeon).", "PBEsol single points on r²SCAN's structures, in the DFT code (40 atoms): 118 s on 16 vCPUs (AMD EPYC 9755).", "LDA search for the perfect crystal's volume, in the DFT code (4 atoms): 10 s on 8 vCPUs (Intel Xeon).", "LDA single points on r²SCAN's structures, in the DFT code (40 atoms): 108 s on 16 vCPUs (AMD EPYC 9755)."]}